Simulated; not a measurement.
{"series": "Ideal strengths of 6H-SiC", "what_changes": "the load", "about": "These values are gathered from the members' own records, and the series may have further members that aren't given here. A pair of members is compared in the methods that have both. The methods disagree on it if two put it in opposite orders, each by more than any stated margin, and it's otherwise too close to tell if one is within that margin. Signs are counted likewise. A percentage is null where the mean size is within the margin. Agreement between methods doesn't show that they're right.", "quantities": [{"quantity": "the peak stress, in GPa", "methods_and_checks": [{"for": ["tension along [0 0 0 1]", "tension along [1 0 -1 0]", "tension along [2 -1 -1 0]"], "about": "The ideal strength is the first peak of the true stress against the engineering strain, along a path that keeps the cell's periodicity and the symmetry that the load leaves. It is an upper bound for a crystal with no defects, and real ones usually fail far below it. Each functional followed its own path in VASP 6.6.1 (a patched build), but any value of HSE06's is an estimate from a single point. On the cases calculated so far, the main method missed its check against published measurements, most of them taken from abstracts or at second hand: the limit in tension should be at least the strength of the best whiskers, nanowires and sheets, and was 2.4 times that at the median of 31 axes. But it was over 10% below in 5, mostly fcc metals along [1 1 0], whose measurements are themselves doubtful. Over all, the order was right in 84% of the pairs whose measurements differ by over 30%."}, {"for": ["shear on (0 0 0 1) along [1 -1 0 0]", "shear on (0 0 0 1) along [2 -1 -1 0]", "shear on (1 0 -1 0) along [-1 2 -1 0]"], "about": "The ideal strength is the first peak of the true stress against the engineering strain, along a path that keeps the cell's periodicity and the symmetry that the load leaves. It is an upper bound for a crystal with no defects, and real ones usually fail far below it. Each functional followed its own path in VASP 6.6.1 (a patched build), but any value of HSE06's is an estimate from a single point. On the cases calculated so far, the main method missed its check against published measurements, most of them taken from abstracts or at second hand: a crystal's lowest limit in shear differed from the stress at an indenter's first pop-in by 38% (1.9 GPa) at the median of 22 crystals, and was the higher in 12, and the order was right in 83% of the pairs whose measurements differ by over 30%."}], "members": [{"member": "tension along [0 0 0 1]", "r2SCAN": 48.4, "PBEsol": 48.2, "RPBE": 43.1, "HSE06": 51.2}, {"member": "tension along [1 0 -1 0]", "r2SCAN": 52.7, "PBEsol": 52.2, "RPBE": 46.9, "HSE06": 55.7}, {"member": "tension along [2 -1 -1 0]", "r2SCAN": 59.0, "PBEsol": 55.0, "RPBE": 52.6, "HSE06": 60.6}, {"member": "shear on (0 0 0 1) along [1 -1 0 0]", "r2SCAN": 32.9, "PBEsol": 27.4, "RPBE": 28.4, "HSE06": 32.2}, {"member": "shear on (0 0 0 1) along [2 -1 -1 0]", "r2SCAN": 35.0, "PBEsol": 29.5, "RPBE": 30.5, "HSE06": 34.3}, {"member": "shear on (1 0 -1 0) along [-1 2 -1 0]", "r2SCAN": 38.2, "PBEsol": 32.3, "RPBE": 33.2, "HSE06": 38.1}], "agreement": {"margin": 0.2, "all methods": {"on_each_member's_sign": {"agree": 6, "disagree": 0}, "on_each_pair's_order": {"agree": 15, "disagree": 0}}, "PBEsol against r2SCAN": {"on_each_member's_sign": {"agree": 6, "disagree": 0}, "on_each_pair's_order": {"agree": 15, "disagree": 0}, "mean_difference": -3.6, "mean_absolute_difference_as_percent_of_the_mean_size": 8.1, "mean_absolute_difference_in_changes_between_members_as_percent_of_their_mean_size": 23.2}, "RPBE against r2SCAN": {"on_each_member's_sign": {"agree": 6, "disagree": 0}, "on_each_pair's_order": {"agree": 15, "disagree": 0}, "mean_difference": -5.25, "mean_absolute_difference_as_percent_of_the_mean_size": 11.8, "mean_absolute_difference_in_changes_between_members_as_percent_of_their_mean_size": 7.1}, "HSE06 against r2SCAN": {"on_each_member's_sign": {"agree": 6, "disagree": 0}, "on_each_pair's_order": {"agree": 15, "disagree": 0}, "mean_difference": 0.983, "mean_absolute_difference_as_percent_of_the_mean_size": 3.3, "mean_absolute_difference_in_changes_between_members_as_percent_of_their_mean_size": 15.8}}}, {"quantity": "the strain at the peak, in per cent", "methods_and_checks": [{"for": ["tension along [0 0 0 1]", "tension along [1 0 -1 0]", "tension along [2 -1 -1 0]"], "about": "The ideal strength is the first peak of the true stress against the engineering strain, along a path that keeps the cell's periodicity and the symmetry that the load leaves. It is an upper bound for a crystal with no defects, and real ones usually fail far below it. Each functional followed its own path in VASP 6.6.1 (a patched build), but any value of HSE06's is an estimate from a single point. On the cases calculated so far, the main method missed its check against published measurements, most of them taken from abstracts or at second hand: the limit in tension should be at least the strength of the best whiskers, nanowires and sheets, and was 2.4 times that at the median of 31 axes. But it was over 10% below in 5, mostly fcc metals along [1 1 0], whose measurements are themselves doubtful. Over all, the order was right in 84% of the pairs whose measurements differ by over 30%."}, {"for": ["shear on (0 0 0 1) along [1 -1 0 0]", "shear on (0 0 0 1) along [2 -1 -1 0]", "shear on (1 0 -1 0) along [-1 2 -1 0]"], "about": "The ideal strength is the first peak of the true stress against the engineering strain, along a path that keeps the cell's periodicity and the symmetry that the load leaves. It is an upper bound for a crystal with no defects, and real ones usually fail far below it. Each functional followed its own path in VASP 6.6.1 (a patched build), but any value of HSE06's is an estimate from a single point. On the cases calculated so far, the main method missed its check against published measurements, most of them taken from abstracts or at second hand: a crystal's lowest limit in shear differed from the stress at an indenter's first pop-in by 38% (1.9 GPa) at the median of 22 crystals, and was the higher in 12, and the order was right in 83% of the pairs whose measurements differ by over 30%."}], "members": [{"member": "tension along [0 0 0 1]", "r2SCAN": 15.0, "PBEsol": 15.0, "RPBE": 15.0}, {"member": "tension along [1 0 -1 0]", "r2SCAN": 17.5, "PBEsol": 17.5, "RPBE": 17.5}, {"member": "tension along [2 -1 -1 0]", "r2SCAN": 30.0, "PBEsol": 30.0, "RPBE": 27.5}, {"member": "shear on (0 0 0 1) along [1 -1 0 0]", "r2SCAN": 26.7, "PBEsol": 24.5, "RPBE": 26.2}, {"member": "shear on (0 0 0 1) along [2 -1 -1 0]", "r2SCAN": 31.5, "PBEsol": 28.0, "RPBE": 29.8}, {"member": "shear on (1 0 -1 0) along [-1 2 -1 0]", "r2SCAN": 28.0, "PBEsol": 28.0, "RPBE": 28.0}], "agreement": {"margin": 2.0, "all methods": {"on_each_member's_sign": {"agree": 6, "disagree": 0}, "on_each_pair's_order": {"agree": 10, "disagree": 0, "too_close_to_tell": 5}}, "PBEsol against r2SCAN": {"on_each_member's_sign": {"agree": 6, "disagree": 0}, "on_each_pair's_order": {"agree": 11, "disagree": 0, "too_close_to_tell": 4}, "mean_difference": -0.95, "mean_absolute_difference_as_percent_of_the_mean_size": 3.8, "mean_absolute_difference_in_changes_between_members_as_percent_of_their_mean_size": 19.9}, "RPBE against r2SCAN": {"on_each_member's_sign": {"agree": 6, "disagree": 0}, "on_each_pair's_order": {"agree": 10, "disagree": 0, "too_close_to_tell": 5}, "mean_difference": -0.783, "mean_absolute_difference_as_percent_of_the_mean_size": 3.2, "mean_absolute_difference_in_changes_between_members_as_percent_of_their_mean_size": 14.9}}}]}